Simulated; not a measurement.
{"property": "nucleation of a metal on a surface: a small cluster", "metal": "Ni", "atoms": 3, "substrate": "bare Ge(100), with buckled dimers (p(2×2))", "series": ["Ni clusters on bare Ge(100), with buckled dimers (p(2×2)), by the number of atoms", "Clusters of 3 atoms on bare Ge(100), with buckled dimers (p(2×2)), by the metal", "Clusters of 3 Ni atoms, by the substrate"], "slab": "The slab was cut from the bulk crystal, with 7 atomic layers and an H-capped back. The lowest 2 layers and their H are held. Its cell has 72 atoms. The p(2×2) buckling stands in for the real face's closely related c(4×2).", "method": "Plane-wave PAW DFT, with a dipole correction, a 2×2 k-mesh shifted off Γ and 0.03 eV of Gaussian smearing, from which the energies are extrapolated to none. r²SCAN+rVV10 (cutoff 510 eV) chose the structures. PBEsol (510 eV) and rev-vdW-DF2 (510 eV) relaxed those again wherever they give a value, with no wider search. All are on r²SCAN+rVV10's lattice. In the DFT code each final energy had a search for lower electronic states with collinear spins, which doesn't try every magnetic order. There is no spin–orbit, zero-point or thermal term, and no vibrations were calculated. The free atom is in each method's lowest state, which needn't be the real atom's.", "search": "The learned potentials PET-MAD-S v1.6.0 and PET-OMat-S v1.0.0 (with D3) and a third one relaxed 594 random, grown and altered starts, some of them as deep as the lone adatom, and any that split or came within 4.3 Å of its periodic image was dropped. r²SCAN+rVV10 at 450 eV on a 1×1 k-mesh shifted off Γ began to relax 17 of their low structures, and went on with 5, of which 3 had the full settings. A potential also chose some of the relaxations' steps, but every structure here ends on DFT's own forces (at most 0.06 eV/Å, or 0.08 in the other relaxed methods). The lone adatom was relaxed from a structure that another search had found.", "definitions": "On the learned potentials most of this metal's clusters break bonds of this surface, so flat and heaped ones aren't compared. The energies are of the lowest structure that was met by relaxing clusters onto the surface, and include any reaction, so the binding against free atoms is only a lower bound. A positive binding is a gain.", "known_errors": "This method missed our own marks against measurements. In r²SCAN+rVV10, dimers' binding on metals had a median error of 47% (0.09 eV; always guessing the measured median gives 34%), too strong in 6 of 14, with the right sign in 10 of 11 changes over 0.1 eV. Lone atoms' binding, nearly all on metals, had a median error of 26% (0.53 eV; always guessing the measured median gives 15%), too strong in 21 of 26, with the right sign in 48 of 62 changes over 0.1 eV. Whether the flat cluster of six is the lower gave the observed wetting in 50 of 59 pairs, and wrongly said 'wets' in 9 and 'does not wet' in 0, while guessing that metals alone are wetted gets 50. No nitride, silica or passivated face was among these. A search of twice the effort from another seed, on 5 random pairs of this sort, ended over 0.1 eV lower for 3 of 10 structures and as much higher for 1 (by at most 0.6 eV, or 4% of that one's binding against free atoms).", "doubts": ["Some of these results are doubtful; see the notes after them."], "energies_eV": {"binding per atom, against lone adatoms": {"r²SCAN+rVV10": -0.39, "PBEsol": -0.31, "rev-vdW-DF2": -0.21}, "energy per atom over the bulk metal": {"r²SCAN+rVV10": 0.44, "PBEsol": 0.14, "rev-vdW-DF2": 0.22}, "binding per atom, against free atoms": {"r²SCAN+rVV10": 4.41, "PBEsol": 5.32, "rev-vdW-DF2": 4.65}}, "agreement_on_the_sign": {"binding per atom, against lone adatoms": "all 3 methods agree"}, "structures_in_r²SCAN+rVV10": {"surface_cell_ang": [[11.31, 0.0], [0.0, 11.31]], "lowest": {"shape": "planar", "distances_between_neighbours_ang": [2.47, 2.67], "each_atom's_nearest_in_the_slab_ang": ["Ge 2.28, Ge 2.43, Ge 2.46, Ge 2.56", "Ge 2.28, Ge 2.31, Ge 2.40, Ge 2.42, Ge 2.42, Ge 2.61", "Ge 2.31, Ge 2.37, Ge 2.38, Ge 2.44, Ge 2.58"], "heights_over_the_clean_slab's_highest_atom_but_H_ang": [-2.14, -1.67, -0.98], "slab_bonds_parted": {"Ge–Ge": 4}, "largest_move_of_a_slab_atom_but_H_ang": 2.38, "bader_charge_e": -0.45, "atoms'_Hirshfeld_moments_muB": [0.0, 0.0, 0.0], "moment_of_the_cell_muB": 0.0, "highest_filled_and_lowest_empty_level_on_the_mesh_from_the_vacuum_eV": [-4.79, -4.4], "binding_within_the_cluster_lifted_off_and_frozen_eV": 3.38, "binding_of_that_frozen_cluster_to_the_slab_eV": 9.85, "distance_to_its_periodic_image_ang": 8.0, "atoms_from_its_middle_ang": ["Ni -0.90 2.13 -0.54", "Ni -0.58 -0.48 -0.08", "Ni 1.48 -1.65 0.62"], "nearest_slab_atoms_ang": ["Ge -2.36 0.28 -1.27", "Ge -0.88 2.08 -2.82", "Ge 0.35 -2.11 -1.41", "Ge 1.95 -3.77 -0.19", "Ge -0.27 -1.29 2.19", "Ge -2.52 -1.54 0.85", "Ge 1.39 0.90 0.26", "Ge 1.00 3.58 -1.01", "Ge 3.64 -2.37 1.51", "Ge -0.39 1.29 1.83", "Ge -3.53 2.24 -0.03", "Ge -1.05 4.74 0.07", "Ge -2.06 3.20 1.70"]}}, "lone_adatom": {"binding_against_the_free_atom_eV": {"r²SCAN+rVV10": 4.8, "PBEsol": 5.63, "rev-vdW-DF2": 4.86}, "in_r²SCAN+rVV10": {"each_atom's_nearest_in_the_slab_ang": ["Ge 2.40, Ge 2.40, Ge 2.40, Ge 2.42, Ge 2.42, Ge 2.42"], "heights_over_the_clean_slab's_highest_atom_but_H_ang": [-2.34], "largest_move_of_a_slab_atom_but_H_ang": 0.18, "bader_charge_e": -0.17, "atoms'_Hirshfeld_moments_muB": [0.0], "moment_of_the_cell_muB": 0.0, "highest_filled_and_lowest_empty_level_on_the_mesh_from_the_vacuum_eV": [-4.86, -4.42]}}, "free_atom's_unpaired_electrons": {"r²SCAN+rVV10": 2.0, "PBEsol": 2.0, "rev-vdW-DF2": 2.0, "HSE06+D3(BJ)": 2.0}, "bulk_metal_cohesive_energy_eV": {"r²SCAN+rVV10": 4.85, "PBEsol": 5.46, "rev-vdW-DF2": 4.88}, "clean_slab_in_r²SCAN+rVV10": {"band_edges_from_the_vacuum_on_a_2x2_mesh_through_Gamma_eV": [-4.95, -4.65]}, "other_runs": "Those of the lone adatom, the clean slab and the other references are in this pair's record of two atoms, and each smaller cluster's in its own.", "notes_on_the_results": {"doubts": ["The lone adatom lies 2.3 Å below the slab's highest atom but H, and so in the surface or a hollow of it.", "An atom of the lowest cluster of 2 lies 2.1 Å below the slab's highest atom but H, and so in the surface or a hollow of it.", "An atom of the lowest cluster lies 2.1 Å below the slab's highest atom but H, and so in the surface or a hollow of it.", "On the learned potentials, bonds of the slab parted under 97% of the clusters of four that were let down on it. Such structures are many, so a lower one may well have been missed, for the lone adatom too.", "The program questioned the state or energy of the free atom in rev-vdW-DF2 (unconfirmed_state)."]}, "run_times": ["relaxations with a learned potential, and not DFT, 2 runs (75 atoms): 5 to 7 s each on one shared H100.", "search for a cluster's structures on the learned potential PET-MAD-S v1.6.0 (75 atoms): 663 s on 8 vCPUs (Intel Xeon).", "search for a cluster's structures on the learned potential PET-OMat-S v1.0.0 (75 atoms): 791 s on 8 vCPUs (AMD EPYC).", "r²SCAN+rVV10 points of a first look at a cluster, in the DFT code, 6 runs (75 atoms): 171 to 860 s each on 8 vCPUs (AMD EPYC 9755, Intel Xeon).", "r²SCAN+rVV10 points of a first look at a cluster (first steps chosen on PET-MAD-S v1.6.0, corrected to them), in the DFT code (75 atoms): 485 s on 8 vCPUs (Intel Xeon).", "r²SCAN+rVV10 points of a first look at a cluster (first steps chosen on PET-OMat-S v1.0.0, corrected to them), in the DFT code, 2 runs (75 atoms): 225 to 285 s each on 8 vCPUs (AMD EPYC 9755, Intel Xeon).", "r²SCAN+rVV10 points that relax a cluster (first steps chosen on PET-MAD-S v1.6.0, corrected to them), in the DFT code (75 atoms): 204 s on 8 vCPUs (AMD EPYC 9755).", "r²SCAN+rVV10 points that relax a cluster (first steps chosen on PET-OMat-S v1.0.0, corrected to them), in the DFT code, 2 runs (75 atoms): 116 to 406 s each on 8 vCPUs (AMD EPYC 9755, Intel Xeon).", "r²SCAN+rVV10 points that relax a cluster, with the search for lower states (first steps chosen on PET-MAD-S v1.6.0, corrected to them), in the DFT code (75 atoms): 511 s on 16 vCPUs (AMD EPYC).", "r²SCAN+rVV10 points that relax a cluster, with the search for lower states (first steps chosen on PET-OMat-S v1.0.0, corrected to them), in the DFT code (75 atoms): 831 s on 16 vCPUs (Intel Xeon).", "search for a cluster's structures at the lone adatom's depth, on the learned potential PET-MAD-S v1.6.0, 2 runs (75 atoms): 94 to 133 s each on 16 vCPUs (AMD EPYC, Intel Xeon).", "search for a cluster's structures at the lone adatom's depth, on the learned potential PET-OMat-S v1.0.0, 2 runs (75 atoms): 96 to 107 s each on 16 vCPUs (AMD EPYC).", "r²SCAN+rVV10 points of a first look at a cluster (first steps chosen on PET-MAD-S v1.6.0, corrected to them), in the DFT code, 4 runs (75 atoms): 19 to 37 s each on one H100.", "r²SCAN+rVV10 points of a first look at a cluster (first steps chosen on PET-OMat-S v1.0.0, corrected to them), in the DFT code, 4 runs (75 atoms): 19 to 27 s each on one H100.", "r²SCAN+rVV10 points that relax a cluster (first steps chosen on PET-OMat-S v1.0.0, corrected to them), in the DFT code (75 atoms): 17 s on one H100.", "r²SCAN+rVV10 points that relax a cluster (first steps chosen on PET-MAD-S v1.6.0, corrected to them), in the DFT code (75 atoms): 26 s on one H100.", "r²SCAN+rVV10 points that relax a cluster, with the search for lower states (first steps chosen on PET-OMat-S v1.0.0, corrected to them), in the DFT code (75 atoms): 49 s on one H100.", "PBEsol points that relax a cluster, with the search for lower states (first steps chosen on PET-OMat-S v1.0.0, corrected to them), in the DFT code (75 atoms): 26 s on one H100.", "rev-vdW-DF2 points that relax a cluster, with the search for lower states (first steps chosen on PET-OMat-S v1.0.0, corrected to them), in the DFT code (75 atoms): 35 s on one H100.", "r²SCAN+rVV10 single points of a cluster lifted off its slab, with the search for lower states, in the DFT code (3 atoms): 38 s on one H100."]}